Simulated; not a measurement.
{"series": "The (100) films of Cu (fcc)", "what_changes": "the thickness", "about": "These values are gathered from the members' own records, and the series may have further members that aren't given here. A pair of members is compared in the methods that have both. The methods disagree on it if two put it in opposite orders, each by more than any stated margin, and it's otherwise too close to tell if one is within that margin. Signs are counted likewise. A percentage is null where the mean size is within the margin. Agreement between methods doesn't show that they're right.", "quantities": [{"quantity": "the ballistic conductance per area along [011], in 1/(fΩ m²)", "methods_and_checks": ["Plane-wave DFT in VASP, for perfect, free-standing cuts through the crystal, relaxed in r²SCAN in their shortest repeat, and scaled to each other method's lattice. Sizes are nominal. The ballistic conductance counts the open channels at 300 K, and isn't a resistivity. It hasn't been checked against measurements."], "members": [{"member": "0.18 nm, of Cu", "r²SCAN": 1.39, "PBEsol": 1.4, "RPBE": 1.31}, {"member": "0.54 nm, of Cu3", "r²SCAN": 1.29, "PBEsol": 1.3, "RPBE": 1.24}, {"member": "0.72 nm, of Cu4", "r²SCAN": 1.23, "PBEsol": 1.23, "RPBE": 1.13}, {"member": "0.89 nm, of Cu5", "r²SCAN": 1.14, "PBEsol": 1.16, "RPBE": 1.07}, {"member": "1.07 nm, of Cu6", "r²SCAN": 1.14, "PBEsol": 1.14, "RPBE": 1.1}, {"member": "1.43 nm, of Cu8", "r²SCAN": 1.14, "PBEsol": 1.15, "RPBE": 1.08}, {"member": "1.79 nm, of Cu10", "r²SCAN": 1.13, "PBEsol": 1.14, "RPBE": 1.07}, {"member": "2.32 nm, of Cu13", "r²SCAN": 1.14, "PBEsol": 1.15, "RPBE": 1.09}, {"member": "3.04 nm, of Cu17", "r²SCAN": 1.16, "PBEsol": 1.16, "RPBE": 1.09}, {"member": "3.93 nm, of Cu22", "r²SCAN": 1.17, "PBEsol": 1.18, "RPBE": 1.11}, {"member": "5.01 nm, of Cu28", "r²SCAN": 1.17, "PBEsol": 1.18, "RPBE": 1.11}], "agreement": {"margin": 0.04, "all methods": {"on_each_member's_sign": {"agree": 11, "disagree": 0}, "on_each_pair's_order": {"agree": 22, "disagree": 0, "too_close_to_tell": 33}}, "PBEsol against r²SCAN": {"on_each_member's_sign": {"agree": 11, "disagree": 0}, "on_each_pair's_order": {"agree": 27, "disagree": 0, "too_close_to_tell": 28}, "mean_difference": 0.00818, "mean_absolute_difference_as_percent_of_the_mean_size": 0.7, "mean_absolute_difference_in_changes_between_members_as_percent_of_their_mean_size": 7.5}, "RPBE against r²SCAN": {"on_each_member's_sign": {"agree": 11, "disagree": 0}, "on_each_pair's_order": {"agree": 22, "disagree": 0, "too_close_to_tell": 33}, "mean_difference": -0.0636, "mean_absolute_difference_as_percent_of_the_mean_size": 5.3, "mean_absolute_difference_in_changes_between_members_as_percent_of_their_mean_size": 22.1}}}, {"quantity": "the ballistic conductance per area along [001], in 1/(fΩ m²)", "methods_and_checks": ["Plane-wave DFT in VASP, for perfect, free-standing cuts through the crystal, relaxed in r²SCAN in their shortest repeat, and scaled to each other method's lattice. Sizes are nominal. The ballistic conductance counts the open channels at 300 K, and isn't a resistivity. It hasn't been checked against measurements."], "members": [{"member": "0.18 nm, of Cu", "r²SCAN": 1.37, "PBEsol": 1.39, "RPBE": 1.31}, {"member": "0.54 nm, of Cu3", "r²SCAN": 1.2, "PBEsol": 1.2, "RPBE": 1.17}, {"member": "0.72 nm, of Cu4", "r²SCAN": 1.12, "PBEsol": 1.13, "RPBE": 1.04}, {"member": "0.89 nm, of Cu5", "r²SCAN": 1.04, "PBEsol": 1.05, "RPBE": 0.967}, {"member": "1.07 nm, of Cu6", "r²SCAN": 1.02, "PBEsol": 1.02, "RPBE": 0.982}, {"member": "1.43 nm, of Cu8", "r²SCAN": 1.04, "PBEsol": 1.04, "RPBE": 0.985}, {"member": "1.79 nm, of Cu10", "r²SCAN": 1.04, "PBEsol": 1.05, "RPBE": 0.979}, {"member": "2.32 nm, of Cu13", "r²SCAN": 1.05, "PBEsol": 1.06, "RPBE": 1.0}, {"member": "3.04 nm, of Cu17", "r²SCAN": 1.06, "PBEsol": 1.07, "RPBE": 1.01}, {"member": "3.93 nm, of Cu22", "r²SCAN": 1.09, "PBEsol": 1.1, "RPBE": 1.03}, {"member": "5.01 nm, of Cu28", "r²SCAN": 1.09, "PBEsol": 1.1, "RPBE": 1.03}], "agreement": {"margin": 0.03, "all methods": {"on_each_member's_sign": {"agree": 11, "disagree": 0}, "on_each_pair's_order": {"agree": 32, "disagree": 0, "too_close_to_tell": 23}}, "PBEsol against r²SCAN": {"on_each_member's_sign": {"agree": 11, "disagree": 0}, "on_each_pair's_order": {"agree": 36, "disagree": 0, "too_close_to_tell": 19}, "mean_difference": 0.00818, "mean_absolute_difference_as_percent_of_the_mean_size": 0.7, "mean_absolute_difference_in_changes_between_members_as_percent_of_their_mean_size": 6.1}, "RPBE against r²SCAN": {"on_each_member's_sign": {"agree": 11, "disagree": 0}, "on_each_pair's_order": {"agree": 32, "disagree": 0, "too_close_to_tell": 23}, "mean_difference": -0.0561, "mean_absolute_difference_as_percent_of_the_mean_size": 5.1, "mean_absolute_difference_in_changes_between_members_as_percent_of_their_mean_size": 16.2}}}, {"quantity": "the excess energy over the bulk and any surplus element, for the nominal surface, as a mean of both faces, in J/m²", "methods_and_checks": ["Plane-wave DFT in VASP, for perfect, free-standing cuts through the crystal, relaxed in r²SCAN in their shortest repeat, and scaled to each other method's lattice. Sizes are nominal. The ballistic conductance counts the open channels at 300 K, and isn't a resistivity. It hasn't been checked against measurements."], "members": [{"member": "0.18 nm, of Cu", "r²SCAN": 1.72, "PBEsol": 1.8, "RPBE": 1.21}, {"member": "0.54 nm, of Cu3", "r²SCAN": 1.72, "PBEsol": 1.79, "RPBE": 1.23}, {"member": "0.72 nm, of Cu4", "r²SCAN": 1.73, "PBEsol": 1.8, "RPBE": 1.23}, {"member": "0.89 nm, of Cu5", "r²SCAN": 1.7, "PBEsol": 1.78, "RPBE": 1.21}, {"member": "1.07 nm, of Cu6", "r²SCAN": 1.71, "PBEsol": 1.78, "RPBE": 1.22}, {"member": "1.43 nm, of Cu8", "r²SCAN": 1.7, "PBEsol": 1.78, "RPBE": 1.22}, {"member": "1.79 nm, of Cu10", "r²SCAN": 1.71, "PBEsol": 1.78, "RPBE": 1.22}, {"member": "2.32 nm, of Cu13", "r²SCAN": 1.7, "PBEsol": 1.78, "RPBE": 1.22}, {"member": "3.04 nm, of Cu17", "r²SCAN": 1.71, "PBEsol": 1.78, "RPBE": 1.21}, {"member": "3.93 nm, of Cu22", "r²SCAN": 1.7, "PBEsol": 1.77, "RPBE": 1.21}, {"member": "5.01 nm, of Cu28", "r²SCAN": 1.7, "PBEsol": 1.77, "RPBE": 1.21}], "agreement": {"margin": 0.03, "all methods": {"on_each_member's_sign": {"agree": 11, "disagree": 0}, "on_each_pair's_order": {"agree": 0, "disagree": 0, "too_close_to_tell": 55}}, "PBEsol against r²SCAN": {"on_each_member's_sign": {"agree": 11, "disagree": 0}, "on_each_pair's_order": {"agree": 0, "disagree": 0, "too_close_to_tell": 55}, "mean_difference": 0.0736, "mean_absolute_difference_as_percent_of_the_mean_size": 4.3, "mean_absolute_difference_in_changes_between_members_as_percent_of_their_mean_size": null}, "RPBE against r²SCAN": {"on_each_member's_sign": {"agree": 11, "disagree": 0}, "on_each_pair's_order": {"agree": 0, "disagree": 0, "too_close_to_tell": 55}, "mean_difference": -0.492, "mean_absolute_difference_as_percent_of_the_mean_size": 28.8, "mean_absolute_difference_in_changes_between_members_as_percent_of_their_mean_size": null}}}]}